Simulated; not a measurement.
{"formula": "Ra2PaP3", "space_group": "C2/m", "property": "orbital make-up of the electronic states", "method": {"name": "r²SCAN+rVV10, with Löwdin's projections of the states", "program": "our DFT code", "known_error": "In our tests on 61 crystals, our DFT code and VASP agreed within 0.05 eV on a centre and 1 point on a share nine times in ten, but another choice of orbitals often changes a share by 10 to 60% of itself, and typically moves a centre by 0.1 eV, or by 0.3 for an early metal's d and 0.7 for a metal's p."}, "notes": ["Our DFT code projects the states on free atoms' orbitals, made orthogonal by Löwdin's method, and our own script averages over energy, so counts and shares are approximate.", "A shell's centre is the mean energy of the middle 80% of its filled states, over all its element's atoms, and its marks are the means around their 10% and 90% points. Its count includes its share of the bonds, so a formally empty shell has one too.", "Energies are from the valence-band top, and states are counted down to −12 eV, or −17 for Pa 6d and P 3p. A shell may have gaps between its marks, so its centre is a mean and needn't be a level. Weight in a distant band can pull a mark far out, and the centre too.", "In reality the 5f states of Pa are much changed by spin–orbit coupling and by correlation, which are left out, so their figures are only a rough guide.", "The shares of the highest filled and the lowest empty state are means over any states that are degenerate with them. Those within 0.3 eV can differ, since a flatter band nearby can outweigh that state.", "The rest of the states lies in shells that aren't named, such as most elements' outer s, or in no orbital, as between the atoms. Most metals' empty p shells aren't projected on, so their neighbours' counts and shares take in part of that weight.", "The empty d shell of Ra is projected on for the shares, and not for the counts.", "The d shells of Ra and Pa are wide enough to take in part of the neighbours' states, so their weight in the filled states can be too high.", "The remaining notes are on the crystal's structure and ground state.", "Nearly all the compounds of Ra from which the hull is built are copies of like elements' compounds, so a missing competing phase is likelier than usual.", "Few compounds of Pa have been made, so a missing competing phase is likelier than usual."], "caution": "The crystal's structure or ground state is in some doubt; see the notes after the results.", "structure": {"cell": {"a": 7.632, "b": 13.169, "c": 7.913, "beta": 108.74}, "sites": [["Ra", "2a", 0, 0, 0], ["Ra", "2d", 0, 0.5, 0.5], ["Ra", "4g", 0, 0.342, 0], ["Pa", "4h", 0, 0.1676, 0.5], ["P", "4i", 0.1873, 0, 0.6971], ["P", "8j", 0.242, 0.1894, 0.2963]], "relaxed_in": "r²SCAN+rVV10", "starting_structure": "a guess, made by putting other elements into another crystal's structure, with its cell estimated from like compounds, by learned potentials and a fit to DFT's volumes"}, "values": {"filled_shells": {"Pa 6d": {"electrons_per_atom": 2.9, "centre_eV": null, "lower_mark_eV": null, "upper_mark_eV": -1.0}, "Pa 5f": {"electrons_per_atom": 1.6, "centre_eV": -0.77, "lower_mark_eV": -2.6, "upper_mark_eV": -0.3}, "P 3p": {"electrons_per_atom": 4.2, "centre_eV": -1.35, "lower_mark_eV": -2.6, "upper_mark_eV": -0.4}}, "shares_within_0.3_eV_of_the_valence_band_top_percent": {"P 3p": 67, "Pa 5f": 15, "Ra 6d": 9, "Pa 6d": 2, "the rest": 7}, "shares_within_0.3_eV_of_the_conduction_band_bottom_percent": {"Ra 6d": 56, "Pa 5f": 21, "Pa 6d": 15, "P 3p": 3, "the rest": 6}, "shares_of_the_highest_filled_state_percent": {"P 3p": 73, "Pa 5f": 10, "Ra 6d": 9, "Pa 6d": 1, "the rest": 7}, "shares_of_the_lowest_empty_state_percent": {"Ra 6d": 63, "Pa 6d": 21, "Pa 5f": 6, "P 3p": 2, "the rest": 8}}, "ground_state": {"method": "r²SCAN+rVV10", "program": "our DFT code", "energy_above_hull_meV_per_atom": 0, "magnetic_order": "none"}, "notes_on_the_results": {"notes": ["Part of Pa 6d lies far down, among the s bands, which pull its lower mark down to −8.9 eV, and can pull its centre too, which comes out at −2.98 eV, so neither is given as a value.", "The remaining notes are on the crystal's structure and ground state.", "At its size, the gap in r²SCAN+rVV10 is typically 20 to 40% too narrow, by our tests, and can be under half the real one."]}, "run_times": {"this_property": ["Our DFT code, r²SCAN+rVV10 single point with density of states, 2 runs (12 atoms, 100 k-points, 648-point k-mesh for the density of states): 52 to 79 s each on 16 vCPUs (Intel Xeon).", "Of these, the runs added for the analysis of the shells (methods run: r²SCAN+rVV10) used 14 vCPU-minutes.", "Of these, the runs added for the analysis of the band edges (methods run: r²SCAN+rVV10) used 21 vCPU-minutes.", "A calculation may also rest on runs that weren't added for it."]}}